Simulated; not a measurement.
{"formula": "Ti2MnCo3", "space_group": "P-3m1", "property": "magnetocrystalline anisotropy and orbital moments", "method": {"name": "r²SCAN with spin–orbit coupling, in the projected form, by second variation, summed by tetrahedra", "program": "dft", "known_error": "On 20 ferromagnetic metals in our tests, given their measured structures and orders, it had the measured easy direction for 16 and the anisotropy constant within a factor of two for 10, but another order can reverse its sign. r²SCAN has no unique form for spins that can tilt. On 60 random magnets with small cells, in the DFT code but with smearing, older PAW data and coarser k-meshes, the spin–orbit part in its multicollinear form, which we trust less, differed from the projected form's by a median of 21%, and had the other sign for 6. In the projected form, second variation came within 10% of self-consistent runs for 56 of the 58 of those that had both."}, "notes": ["The anisotropy is for 0 K, and includes the dipolar energy. We haven't tested the orbital moments against measurements.", "An element's sites are numbered as they come in the structure.", "The remaining notes are on the crystal's structure and ground state.", "r²SCAN can give a metal moments that are too large, or that the real one lacks, and can choose the wrong order."], "values": {"anisotropy_constant_MJ_per_m3": -0.074, "anisotropy_energy_meV_per_magnetic_atom": -0.0088, "easy_plane_at_right_angles_to": "c", "direction_is_clear_of_the_k_point_error": true, "field_that_turns_it_out_of_the_plane_T": 0.2, "spin_magnetisation_T": 0.91, "orbital_moments_μB": {"spins along c": {"Ti1": -0.016, "Ti2": -0.015, "Ti3": -0.012, "Mn": 0.014, "Co1": 0.044, "Co2": 0.046, "Co3": 0.041}, "spins along a": {"Ti1": -0.014, "Ti2": -0.014, "Ti3": -0.012, "Mn": 0.014, "Co1": 0.042, "Co2": 0.046, "Co3": 0.042}}}, "structure": {"cell": {"a": 4.171, "c": 10.197}, "sites": [["Ti", "1a", 0, 0, 0], ["Ti", "1b", 0, 0, 0.5], ["Ti", "2d", "1/3", "2/3", 0.1746], ["Mn", "2d", "1/3", "2/3", 0.6658], ["Co", "2c", 0, 0, 0.2492], ["Co", "2d", "1/3", "2/3", 0.4184], ["Co", "2d", "1/3", "2/3", 0.9185]], "relaxed_in": "r²SCAN", "starting_structure": "a guess, made by putting other elements into another crystal's structure, and relaxing or resizing it with learned potentials"}, "ground_state": {"method": "r²SCAN", "program": "dft", "energy_above_hull_meV_per_atom": 0, "magnetic_order": "ferrimagnetic"}, "notes_on_the_results": {"notes": ["Spin–orbit coupling is added to the collinear state by second variation. In r²SCAN the spin moments within atomic spheres are Ti1 −0.39, Ti2 −0.63, Ti3 −0.40, Mn 3.45, Co1 1.39, Co2 1.49, Co3 1.35 μB. The magnetic atoms are taken to be those of Mn, Co1, Co2 and Co3.", "The spins lie in the plane at right angles to c. Along c they cost 0.0088 meV per magnetic atom more, so K = −0.074 MJ/m³, to within about 0.002 from the k-points and how they are summed.", "In meV per magnetic atom, the energy along a less that along c is made of −0.0016 from spin–orbit coupling in second variation with smearing, −0.0005 from removing the smearing and −0.0068 from the dipolar fields between the atoms (without a sample's shape). Half the change in each element's spin–orbit energy is Ti +0.0011, Mn −0.0020, Co −0.0006. That splits what two elements cause together equally between them, and would add up to the first part if second order were exact.", "Orbital moments are means over a site's atoms, projected on orthogonalised (Löwdin) atomic orbitals, in second variation, and positive where parallel to the atom's spin.", "As a magnet it has no easy axis, and so no magnetic hardness.", "The dipolar part is summed over the spin density of the run without spin–orbit coupling. It leaves out each atom's field on itself, taking an atom to be all the points that lie nearest to it.", "In its projected form, r²SCAN sees the spin density only along the direction that is being tested, so a tilt of the spins away from that direction has no exchange field.", "The finest k-mesh has 1,944 points. The directions' energies are summed on it by tetrahedra, which have no smearing but converge more slowly with the k-mesh. The density, the spin and orbital moments and the elements' shares have a Gaussian smearing of 0.1 eV. The PAW data and the cutoff, of 561 eV, are the defaults of the DFT code."]}, "run_times": {"this_property": ["r²SCAN single point (12 atoms, 243 k-points, spin-polarised): 22 s on 4 vCPUs (Intel Xeon).", "NumPy and SciPy, dipolar sum over the spin density: 6 s on 4 vCPUs (Intel Xeon).", "r²SCAN single point with force-theorem magnetic anisotropy, continued from the converged state (12 atoms, 243 k-points, 1,944-point k-mesh for the non-self-consistent bands, spin-polarised): 4.8 min on 4 vCPUs (Intel Xeon).", "Together these used 21 vCPU-minutes."]}}